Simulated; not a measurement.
{"material": "P-3m1 Ta₂C(0001) on P2₁/c La₂SiO₅(010)", "family": "metals on semiconductors and insulators", "design": {"substrate": "La2SiO5", "film": "Ta2C", "fit": 1}, "method": "One abrupt interface between two stoichiometric slabs in vacuum, at 0 K, with the film strained to the substrate. Indices are on the axes of each space group's standard setting. Each crystal was relaxed beforehand in r²SCAN+rVV10 in VASP. The learned potential PET-MAD ranked its faces and endings, and with D3 chose the arrangement, and but for magnetic metals and some other magnets set the film's thinning and inner displacements and each slab's far face, which DFT holds as they are. r²SCAN+rVV10 in our DFT code (PAW, 480 eV, dipole correction) relaxed up to 6 Å on each side of the interface, and the same atoms of each slab alone, for up to three pairs of endings. The values are those of the pair with the highest work of separation less the cost of its two cuts, which is the potential's less what the bare slabs gain in DFT. Band edges are those of the unstrained bulk crystals in HSE06, plus any spin–orbit shift from r²SCAN in VASP, lined up by the atoms' potentials in each slab's middle, and followed to the interface along any field there.", "check_against_measurements": {"summary": "The barriers were compared with published measurements on 249 pairs, whatever face was measured and with a pair's two barriers related by its measured gap, and were 0.45 eV off for electrons and 0.53 for holes (root mean square), with the largest misses on wide gaps. Their differences between two substrates under one metal beat predicting none, though for electrons only narrowly without the gaps of over 5 eV, but those between two metals on one substrate didn't: they were 0.44 eV off against 0.38, though 70% of those measured at 0.2 eV or more had the right sign. The works were compared with those of 62 pairs, mostly from liquid drops on ceramics or glass and then raised by 28% (the median by which the solid metals' calculated surface energies exceed their liquids' measured surface tensions), and were 0.76 J/m² too high on average, most of all on nitrides, SiC and diamond, and their differences were worse than predicting none (1.04 against 0.54 J/m²). The dipole is unchecked. Where two metals' barriers were calculated to differ by 0.65 eV or more, the measured difference was typically a third of that, so a ranking of metals is the calculation's, and may not hold in real contacts. The 25 electron barriers that were calculated at 0.6 eV or less, with 1.5 eV or more for holes, were 0.5 eV too low on average. About a fifth of the library was added after this comparison: most of its magnets, ordered alloys and semimetals, every crystal of over 24 atoms, and those with Pr, Nd or a noble gas. Eleven electron barriers with those metals, seven of them Cr's, were then 0.77 eV off, or 0.43 without Cr on BN, which was 2.2 eV too low. Three more were stopped unfinished.", "properties": {"electron barrier": {"bar": "missed, with an error in a change of substrate of 0.63 eV, against a bar of 0.40 and 1.31 for predicting no change", "least_change_taken_as_resolved": "0.65 eV"}, "hole barrier": {"bar": "missed, with an error in a change of substrate of 0.80 eV, against a bar of 0.40 and 1.71 for predicting no change", "least_change_taken_as_resolved": "0.8 eV"}}, "failed": {"a barrier's change between two metals on one substrate": "an error of 0.44 eV, against a bar of 0.40 and 0.38 for predicting no change", "work of separation": "an error in a change of 1.04 J/m², against a bar of 0.45 and 0.54 for predicting no change"}}, "known_limit": "Against measurements of liquid metals on crystals with a gap, this method's works of separation did worse than predicting no change. They are those of ideal, clean faces, and can be many times the measured ones, above all on diamond, SiC and nitrides.", "warnings": ["Only those faces of La₂SiO₅ that have small cells were tried, so it may have one of lower energy.", "Nothing tests how far the two crystals would react in time, or whether this interface could be grown. Other faces, endings or oxygen contents can give very different values."], "substrate": {"formula": "La2SiO5", "space_group": "P2_1/c", "lattice_lengths_A": [9.279, 7.502, 7.012], "face": "(010)", "cells_in_the_ending": 1, "outer_planes_before_relaxing": "O, La₂O₂ at 0.8 Å, SiO at 1.3 Å, O at 1.6 Å", "on_the_relaxed_bare_face": "each element's outermost atom lies at a depth of 0.0 Å for O, 0.9 Å for La and 1.2 Å for Si", "hse06_gap_eV": 6.24, "r2scan_rvv10_gap_without_spin_orbit_coupling_eV": 5.07, "spin_orbit_coupling_included": true, "bare_ionisation_energy_eV": 6.88, "bare_electron_affinity_eV": 0.63}, "film": {"formula": "Ta2C", "space_group": "P-3m1", "lattice_lengths_A": [3.103, 3.103, 4.935], "face": "(0001)", "cells_in_the_ending": 1, "outer_planes_before_relaxing": "Ta, C at 1.3 Å, Ta at 2.5 Å", "on_the_relaxed_bare_face": "each element's outermost atom lies at a depth of 0.0 Å for Ta and 1.2 Å for C", "note": "The lattice lengths are the unstrained crystal's, and the bare levels the strained film's.", "bare_work_function_eV": 5.06}, "fit": "15 cells of Ta₂C(0001) on 2 of La₂SiO₅(010), with [11-20] along [100], in 123.3 Å² and 295 atoms; the film is strained by +0.0% and −1.4% in the plane and +0.6% along its normal", "values": {"electron_barrier_eV": 2.03, "hole_barrier_eV": 4.22, "work_of_separation_J_per_m2": 1.35, "shortest_distance_across_A": 2.09, "interface_dipole_eV": 2.39}, "standard_errors": {}, "definitions": {"electron_barrier_eV": "The substrate's conduction edge less the Fermi level.", "hole_barrier_eV": "The Fermi level less the substrate's valence edge.", "work_of_separation_J_per_m2": "The energy to part the interface into two relaxed slabs, with the film still strained.", "shortest_distance_across_A": "The shortest distance between an atom of the substrate and one of the film.", "interface_dipole_eV": "How far joining raises the film's levels against the substrate's, from where a common vacuum level puts them."}, "search": ["the learned potential PET-MAD, with D3's dispersion, relaxed 32 placings, and has a work of separation of 1.45 J/m² for this one", "La₂SiO₅ ends, before relaxing and in one cell of its face, in O, La₂O₂ at 0.8 Å, SiO at 1.3 Å, O at 1.6 Å", "Ta₂C ends, before relaxing and in one cell of its face, in Ta, C at 1.3 Å, Ta at 2.5 Å"], "other_endings": [], "bonding": "shortest distance across 2.09 Å (Ta–O, the film's atom first); contacts within 1.17 times their covalent radii and 0.7 Å of both atoms' shortest: Ta–O 5.7 per nm² at 2.09–2.32 Å, Ta–La 4.9 per nm² at 2.83–3.47 Å", "structure": {"cell_A": [[-2.962, 8.794, 0.0], [-14.023, 0.0, 0.0], [0.0, 0.0, 46.08]], "symbols": "O La O O La Si O O O O Si La O O La O O La O O La Si O O O O Si La O O La O O La O O La Si O O O O Si La O O La O O La O O La Si O O O O Si La O O La O O La O O La Si O O O O Si La O O La O O La O O La Si O O O O Si La O O La O O La O O La Si O O O O Si La O O La O O La O O La Si O O O O Si La O O La O O La O O La Si O O O O Si La O O La O O La O O La Si O O O O Si La O O La O Ta C Ta Ta C Ta Ta C Ta Ta C Ta Ta C Ta Ta C Ta Ta C Ta Ta C Ta Ta C Ta Ta C Ta Ta C Ta Ta C Ta Ta C Ta Ta C Ta Ta C Ta Ta C Ta Ta C Ta Ta C Ta Ta C Ta Ta C Ta Ta C Ta Ta C Ta Ta C Ta Ta C Ta Ta C Ta Ta C Ta Ta C Ta Ta C Ta Ta C Ta Ta C Ta Ta C Ta Ta C Ta Ta C Ta Ta C Ta Ta C Ta Ta C Ta Ta C Ta Ta C Ta Ta C Ta Ta C Ta Ta C Ta Ta C Ta Ta C Ta Ta C Ta Ta C Ta", "substrate_atoms": 160, "positions_from_the_learned_potential_A": [[-7.29, 3.74, 6.67], [-6.09, 5.48, 7.72], [-14.21, 1.08, 7.46], [-5.99, 7.81, 7.46], [-8.11, 8.63, 7.51], [-7.39, 2.65, 7.82], [-8.26, 6.3, 7.9], [-3.75, 5.42, 8.25], [-6.21, 3.13, 8.88], [-1.72, 2.62, 8.82], [-2.46, 6.11, 8.97], [-1.85, 0.14, 9.15], [-4.22, 0.94, 9.27], [-9.67, 7.7, 9.38], [-3.92, 3.39, 9.66], [-2.1, 5.21, 10.27], [-5.68, 5.25, 10.31], [-7.49, 3.4, 11.03], [-6.06, 7.77, 11.16], [-0.67, 1.0, 11.19], [-5.44, 0.08, 11.21], [-5.89, 6.2, 11.59], [-5.29, 2.57, 11.64], [-2.82, 3.19, 11.9], [-7.14, 5.59, 12.44], [-4.66, 6.22, 12.69], [-4.1, 2.63, 12.75], [-4.57, 8.69, 13.1], [-9.31, 7.8, 13.11], [-3.9, 1.05, 13.16], [-2.47, 5.37, 13.32], [-4.34, 3.58, 14.02], [-7.84, 3.58, 14.06], [-5.97, 5.37, 14.76], [-0.39, 1.05, 14.92], [-5.81, 7.8, 14.97], [-8.07, 8.69, 14.98], [-7.6, 2.63, 15.33], [-8.17, 6.22, 15.38], [-3.64, 5.59, 15.63], [-6.34, 3.2, 16.2], [-1.8, 2.58, 16.44], [-2.37, 6.17, 16.5], [-1.9, 0.1, 16.85], [-4.17, 0.99, 16.86], [-9.58, 7.74, 16.91], [-4.0, 3.42, 17.07], [-2.13, 5.21, 17.77], [-5.64, 5.21, 17.81], [-7.51, 3.42, 18.51], [-6.07, 7.74, 18.67], [-0.66, 0.99, 18.72], [-5.41, 0.1, 18.73], [-5.88, 6.17, 19.08], [-5.31, 2.58, 19.13], [-2.83, 3.2, 19.38], [-7.16, 5.67, 19.94], [-4.66, 6.23, 20.19], [-4.09, 2.62, 20.24], [-4.54, 8.73, 20.61], [-9.32, 7.75, 20.62], [-3.92, 1.06, 20.72], [-2.47, 5.38, 20.79], [-4.29, 3.62, 21.5], [-7.66, 3.48, 21.23], [-6.02, 5.37, 22.13], [-14.3, 1.0, 22.45], [-5.8, 7.81, 22.5], [-8.06, 8.55, 22.55], [-7.53, 2.6, 22.57], [-8.23, 6.13, 22.86], [-3.74, 5.72, 23.26], [-6.38, 3.33, 23.46], [-1.98, 2.4, 23.64], [-2.43, 6.17, 24.11], [-1.81, 0.01, 24.36], [-4.46, 0.76, 24.68], [-9.64, 7.29, 24.77], [-4.11, 3.17, 24.13], [-2.35, 5.14, 25.39], [-14.3, 3.74, 6.67], [-13.11, 5.48, 7.72], [-7.19, 1.08, 7.46], [-13.0, 7.81, 7.46], [-15.13, 8.63, 7.51], [-14.4, 2.65, 7.82], [-15.27, 6.3, 7.9], [-10.76, 5.42, 8.25], [-13.22, 3.13, 8.88], [-8.73, 2.62, 8.82], [-9.47, 6.11, 8.97], [-8.86, 0.14, 9.15], [-11.23, 0.94, 9.27], [-2.66, 7.7, 9.38], [-10.93, 3.39, 9.66], [-9.12, 5.21, 10.27], [-12.69, 5.25, 10.31], [-14.5, 3.4, 11.03], [-13.08, 7.77, 11.16], [-7.68, 1.0, 11.19], [-12.45, 0.08, 11.21], [-12.9, 6.2, 11.59], [-12.31, 2.57, 11.64], [-9.83, 3.19, 11.9], [-14.15, 5.59, 12.44], [-11.68, 6.22, 12.69], [-11.11, 2.63, 12.75], [-11.58, 8.69, 13.1], [-16.33, 7.8, 13.11], [-10.91, 1.05, 13.16], [-9.48, 5.37, 13.32], [-11.35, 3.58, 14.02], [-14.85, 3.58, 14.06], [-12.98, 5.37, 14.76], [-7.41, 1.05, 14.92], [-12.82, 7.8, 14.97], [-15.08, 8.69, 14.98], [-14.61, 2.63, 15.33], [-15.18, 6.22, 15.38], [-10.65, 5.59, 15.63], [-13.35, 3.2, 16.2], [-8.82, 2.58, 16.44], [-9.38, 6.17, 16.5], [-8.91, 0.1, 16.85], [-11.18, 0.99, 16.86], [-16.59, 7.74, 16.91], [-11.01, 3.42, 17.07], [-9.14, 5.21, 17.77], [-12.65, 5.21, 17.81], [-14.52, 3.42, 18.51], [-13.09, 7.74, 18.67], [-7.67, 0.99, 18.72], [-12.42, 0.1, 18.73], [-12.89, 6.17, 19.08], [-12.32, 2.58, 19.13], [-9.84, 3.2, 19.38], [-14.17, 5.62, 19.94], [-11.69, 6.23, 20.2], [-11.11, 2.6, 20.23], [-11.57, 8.72, 20.58], [-16.28, 7.78, 20.73], [-10.94, 1.05, 20.7], [-9.5, 5.38, 20.71], [-11.37, 3.6, 21.46], [-14.87, 3.49, 21.43], [-13.06, 5.35, 22.16], [-7.12, 1.01, 22.32], [-12.85, 7.8, 22.51], [-15.08, 8.62, 22.63], [-14.63, 2.6, 22.77], [-15.25, 6.12, 22.99], [-10.72, 5.58, 23.07], [-13.38, 3.29, 23.52], [-8.98, 2.34, 23.25], [-9.41, 5.9, 23.98], [-8.73, 0.1, 24.23], [-10.92, 1.03, 24.81], [-16.4, 7.73, 24.64], [-11.01, 3.21, 24.01], [-9.09, 4.62, 24.9], [-2.5, 4.67, 39.41], [-16.18, 6.43, 38.13], [-3.83, 5.84, 36.87], [-2.5, 4.65, 34.45], [-2.16, 6.41, 33.19], [-3.83, 5.82, 31.93], [-2.5, 4.65, 29.53], [-2.17, 6.4, 28.2], [-3.87, 5.76, 27.01], [-5.5, 5.25, 39.41], [-5.16, 7.01, 38.13], [-6.83, 6.42, 36.87], [-5.5, 5.24, 34.45], [-5.16, 7.0, 33.19], [-6.84, 6.41, 31.93], [-5.53, 5.22, 29.53], [-5.17, 6.96, 28.31], [-6.76, 6.43, 27.05], [-8.5, 5.84, 39.41], [-8.16, 7.6, 38.13], [-9.83, 7.01, 36.87], [-8.51, 5.83, 34.45], [-8.17, 7.58, 33.19], [-9.84, 7.0, 31.93], [-8.54, 5.82, 29.44], [-8.17, 7.6, 28.15], [-9.86, 7.11, 26.9], [-11.51, 6.43, 39.41], [-11.16, 8.18, 38.13], [-12.83, 7.6, 36.87], [-11.51, 6.41, 34.45], [-11.17, 8.17, 33.19], [-12.84, 7.58, 31.93], [-11.49, 6.4, 29.49], [-11.19, 8.16, 28.26], [-12.85, 7.49, 27.08], [-14.51, 7.01, 39.41], [-14.16, 8.77, 38.13], [-15.84, 8.18, 36.87], [-14.51, 7.0, 34.45], [-14.17, 8.76, 33.19], [-15.84, 8.17, 31.93], [-14.53, 6.99, 29.48], [-14.2, 8.73, 28.18], [-15.95, 8.15, 26.88], [-1.51, 1.74, 39.41], [-15.19, 3.49, 38.13], [-2.84, 2.91, 36.87], [-1.52, 1.72, 34.45], [-1.17, 3.48, 33.19], [-2.85, 2.89, 31.93], [-1.5, 1.71, 29.56], [-15.18, 3.47, 28.3], [-2.82, 2.82, 27.15], [-4.51, 2.32, 39.41], [-4.17, 4.08, 38.13], [-5.84, 3.49, 36.87], [-4.52, 2.31, 34.45], [-4.18, 4.07, 33.19], [-5.85, 3.48, 31.93], [-4.55, 2.28, 29.52], [-4.17, 4.05, 28.29], [-5.85, 3.47, 27.07], [-7.52, 2.91, 39.41], [-7.17, 4.67, 38.13], [-8.84, 4.08, 36.87], [-7.52, 2.9, 34.45], [-7.18, 4.65, 33.19], [-8.85, 4.07, 31.93], [-7.54, 2.9, 29.5], [-7.21, 4.66, 28.22], [-8.87, 4.07, 26.88], [-10.52, 3.49, 39.41], [-10.17, 5.25, 38.13], [-11.85, 4.66, 36.87], [-10.52, 3.48, 34.45], [-10.18, 5.24, 33.19], [-11.85, 4.65, 31.93], [-10.51, 3.47, 29.46], [-10.18, 5.25, 28.14], [-11.92, 4.6, 27.07], [-13.52, 4.08, 39.41], [-13.18, 5.84, 38.13], [-14.85, 5.25, 36.87], [-13.52, 4.07, 34.45], [-13.18, 5.82, 33.19], [-14.86, 5.24, 31.93], [-13.51, 4.05, 29.53], [-13.2, 5.79, 28.3], [-14.87, 5.21, 27.01], [-3.49, 7.6, 39.41], [-14.2, 0.56, 38.13], [-4.81, 8.77, 36.87], [-3.49, 7.59, 34.45], [-0.19, 0.55, 33.19], [-4.82, 8.76, 31.93], [-3.48, 7.55, 29.51], [-14.19, 0.54, 28.3], [-4.82, 8.73, 27.19], [-6.49, 8.18, 39.41], [-3.18, 1.15, 38.13], [-4.86, 0.56, 36.87], [-6.49, 8.17, 34.45], [-3.19, 1.14, 33.19], [-4.86, 0.55, 31.93], [-6.54, 8.17, 29.5], [-3.2, 1.13, 28.31], [-4.76, 0.64, 26.66], [-9.49, 8.77, 39.41], [-6.18, 1.74, 38.13], [-7.86, 1.15, 36.87], [-9.49, 8.76, 34.45], [-6.19, 1.72, 33.19], [-7.86, 1.13, 31.93], [-9.48, 8.75, 29.46], [-6.17, 1.71, 28.24], [-7.86, 1.15, 27.12], [-9.53, 0.56, 39.41], [-9.19, 2.32, 38.13], [-10.86, 1.73, 36.87], [-9.53, 0.55, 34.45], [-9.19, 2.31, 33.19], [-10.87, 1.72, 31.93], [-9.56, 0.54, 29.49], [-9.22, 2.3, 28.22], [-10.86, 1.6, 26.84], [-12.53, 1.15, 39.41], [-12.19, 2.91, 38.13], [-13.86, 2.32, 36.87], [-12.54, 1.14, 34.45], [-12.2, 2.89, 33.19], [-13.87, 2.31, 31.93], [-12.51, 1.12, 29.49], [-12.18, 2.86, 28.24], [-13.88, 2.28, 27.06]], "relaxed_positions_A": [[-7.29, 3.74, 6.67], [-6.09, 5.48, 7.72], [-14.21, 1.08, 7.46], [-5.99, 7.81, 7.46], [-8.11, 8.63, 7.51], [-7.39, 2.65, 7.82], [-8.26, 6.3, 7.9], [-3.75, 5.42, 8.25], [-6.21, 3.13, 8.88], [-1.72, 2.62, 8.82], [-2.46, 6.11, 8.97], [-1.85, 0.14, 9.15], [-4.22, 0.94, 9.27], [-9.67, 7.7, 9.38], [-3.92, 3.39, 9.66], [-2.1, 5.21, 10.27], [-5.68, 5.25, 10.31], [-7.49, 3.4, 11.03], [-6.06, 7.77, 11.16], [-0.67, 1.0, 11.19], [-5.44, 0.08, 11.21], [-5.89, 6.2, 11.59], [-5.29, 2.57, 11.64], [-2.82, 3.19, 11.9], [-7.14, 5.59, 12.44], [-4.66, 6.22, 12.69], [-4.1, 2.63, 12.75], [-4.57, 8.69, 13.1], [-9.31, 7.8, 13.11], [-3.9, 1.05, 13.16], [-2.47, 5.37, 13.32], [-4.34, 3.58, 14.02], [-7.84, 3.58, 14.06], [-5.97, 5.37, 14.76], [-0.39, 1.05, 14.92], [-5.81, 7.8, 14.97], [-8.07, 8.69, 14.98], [-7.6, 2.63, 15.33], [-8.17, 6.22, 15.38], [-3.64, 5.59, 15.63], [-6.34, 3.2, 16.2], [-1.8, 2.58, 16.44], [-2.37, 6.17, 16.5], [-1.9, 0.1, 16.85], [-4.17, 0.99, 16.86], [-9.58, 7.74, 16.91], [-4.0, 3.42, 17.07], [-2.13, 5.21, 17.77], [-5.64, 5.21, 17.81], [-7.51, 3.42, 18.51], [-6.07, 7.74, 18.67], [-0.66, 0.99, 18.72], [-5.41, 0.1, 18.73], [-5.88, 6.17, 19.08], [-5.31, 2.58, 19.13], [-2.83, 3.2, 19.38], [-7.16, 5.66, 19.93], [-4.65, 6.23, 20.18], [-4.09, 2.62, 20.25], [-4.54, 8.72, 20.62], [-9.32, 7.75, 20.6], [-3.92, 1.06, 20.72], [-2.47, 5.38, 20.82], [-4.29, 3.62, 21.5], [-7.68, 3.47, 21.2], [-6.01, 5.36, 22.15], [-14.3, 1.0, 22.44], [-5.8, 7.8, 22.49], [-8.06, 8.54, 22.58], [-7.55, 2.59, 22.55], [-8.22, 6.1, 22.86], [-3.73, 5.67, 23.24], [-6.41, 3.34, 23.45], [-2.0, 2.43, 23.58], [-2.43, 6.15, 24.08], [-1.84, 0.06, 24.33], [-4.42, 0.75, 24.64], [-9.63, 7.35, 24.71], [-4.16, 3.12, 24.14], [-2.33, 5.17, 25.4], [-14.3, 3.74, 6.67], [-13.11, 5.48, 7.72], [-7.19, 1.08, 7.46], [-13.0, 7.81, 7.46], [-15.13, 8.63, 7.51], [-14.4, 2.65, 7.82], [-15.27, 6.3, 7.9], [-10.76, 5.42, 8.25], [-13.22, 3.13, 8.88], [-8.73, 2.62, 8.82], [-9.47, 6.11, 8.97], [-8.86, 0.14, 9.15], [-11.23, 0.94, 9.27], [-2.66, 7.7, 9.38], [-10.93, 3.39, 9.66], [-9.12, 5.21, 10.27], [-12.69, 5.25, 10.31], [-14.5, 3.4, 11.03], [-13.08, 7.77, 11.16], [-7.68, 1.0, 11.19], [-12.45, 0.08, 11.21], [-12.9, 6.2, 11.59], [-12.31, 2.57, 11.64], [-9.83, 3.19, 11.9], [-14.15, 5.59, 12.44], [-11.68, 6.22, 12.69], [-11.11, 2.63, 12.75], [-11.58, 8.69, 13.1], [-16.33, 7.8, 13.11], [-10.91, 1.05, 13.16], [-9.48, 5.37, 13.32], [-11.35, 3.58, 14.02], [-14.85, 3.58, 14.06], [-12.98, 5.37, 14.76], [-7.41, 1.05, 14.92], [-12.82, 7.8, 14.97], [-15.08, 8.69, 14.98], [-14.61, 2.63, 15.33], [-15.18, 6.22, 15.38], [-10.65, 5.59, 15.63], [-13.35, 3.2, 16.2], [-8.82, 2.58, 16.44], [-9.38, 6.17, 16.5], [-8.91, 0.1, 16.85], [-11.18, 0.99, 16.86], [-16.59, 7.74, 16.91], [-11.01, 3.42, 17.07], [-9.14, 5.21, 17.77], [-12.65, 5.21, 17.81], [-14.52, 3.42, 18.51], [-13.09, 7.74, 18.67], [-7.67, 0.99, 18.72], [-12.42, 0.1, 18.73], [-12.89, 6.17, 19.08], [-12.32, 2.58, 19.13], [-9.84, 3.2, 19.38], [-14.17, 5.61, 19.93], [-11.69, 6.24, 20.19], [-11.11, 2.6, 20.24], [-11.57, 8.72, 20.61], [-16.28, 7.79, 20.7], [-10.94, 1.05, 20.7], [-9.51, 5.37, 20.72], [-11.36, 3.6, 21.47], [-14.85, 3.49, 21.38], [-13.05, 5.36, 22.2], [-7.11, 1.01, 22.32], [-12.85, 7.82, 22.51], [-15.06, 8.63, 22.68], [-14.64, 2.61, 22.72], [-15.25, 6.12, 22.96], [-10.73, 5.6, 23.01], [-13.39, 3.28, 23.51], [-9.0, 2.33, 23.22], [-9.44, 5.93, 23.94], [-8.74, 0.14, 24.26], [-11.0, 0.94, 24.79], [-16.44, 7.71, 24.62], [-11.01, 3.19, 24.05], [-9.27, 4.68, 24.95], [-2.47, 4.69, 39.43], [-16.15, 6.45, 38.16], [-3.8, 5.86, 36.9], [-2.47, 4.68, 34.48], [-2.13, 6.43, 33.21], [-3.81, 5.85, 31.95], [-2.46, 4.67, 29.51], [-2.13, 6.42, 28.18], [-3.85, 5.77, 27.03], [-5.47, 5.28, 39.43], [-5.13, 7.03, 38.16], [-6.8, 6.45, 36.9], [-5.48, 5.26, 34.48], [-5.14, 7.02, 33.21], [-6.81, 6.43, 31.95], [-5.49, 5.24, 29.54], [-5.14, 6.97, 28.31], [-6.74, 6.43, 27.05], [-8.48, 5.86, 39.43], [-8.13, 7.62, 38.16], [-9.8, 7.03, 36.9], [-8.48, 5.85, 34.48], [-8.14, 7.61, 33.21], [-9.81, 7.02, 31.95], [-8.49, 5.85, 29.44], [-8.13, 7.62, 28.15], [-9.81, 7.1, 26.86], [-11.48, 6.45, 39.43], [-11.13, 8.21, 38.16], [-12.81, 7.62, 36.9], [-11.48, 6.43, 34.48], [-11.14, 8.19, 33.21], [-12.81, 7.6, 31.95], [-11.45, 6.42, 29.5], [-11.14, 8.16, 28.26], [-12.82, 7.5, 27.06], [-14.48, 7.03, 39.43], [-14.14, 8.79, 38.16], [-15.81, 8.2, 36.9], [-14.48, 7.02, 34.48], [-14.14, 8.78, 33.21], [-15.81, 8.19, 31.95], [-14.49, 7.01, 29.46], [-14.16, 8.74, 28.16], [-15.91, 8.18, 26.83], [-1.48, 1.76, 39.43], [-15.16, 3.52, 38.16], [-2.81, 2.93, 36.9], [-1.49, 1.74, 34.48], [-1.15, 3.5, 33.21], [-2.82, 2.91, 31.95], [-1.46, 1.73, 29.55], [-15.14, 3.48, 28.31], [-2.79, 2.85, 27.13], [-4.49, 2.34, 39.43], [-4.14, 4.1, 38.16], [-5.81, 3.51, 36.9], [-4.49, 2.33, 34.48], [-4.15, 4.09, 33.21], [-5.82, 3.5, 31.95], [-4.5, 2.31, 29.51], [-4.14, 4.07, 28.3], [-5.83, 3.5, 27.07], [-7.49, 2.93, 39.43], [-7.14, 4.69, 38.16], [-8.82, 4.1, 36.9], [-7.49, 2.92, 34.48], [-7.15, 4.67, 33.21], [-8.82, 4.09, 31.95], [-7.5, 2.91, 29.51], [-7.17, 4.67, 28.25], [-8.78, 4.07, 26.89], [-10.49, 3.52, 39.43], [-10.15, 5.28, 38.16], [-11.82, 4.69, 36.9], [-10.49, 3.5, 34.48], [-10.15, 5.26, 33.21], [-11.83, 4.67, 31.95], [-10.47, 3.5, 29.46], [-10.14, 5.27, 28.13], [-11.9, 4.63, 27.07], [-13.49, 4.1, 39.43], [-13.15, 5.86, 38.16], [-14.82, 5.27, 36.9], [-13.5, 4.09, 34.48], [-13.15, 5.85, 33.21], [-14.83, 5.26, 31.95], [-13.48, 4.07, 29.53], [-13.16, 5.81, 28.3], [-14.82, 5.19, 26.98], [-3.46, 7.62, 39.43], [-14.18, 0.58, 38.16], [-4.79, 8.79, 36.9], [-3.46, 7.61, 34.48], [-0.16, 0.57, 33.21], [-4.79, 8.78, 31.95], [-3.44, 7.58, 29.5], [-14.14, 0.55, 28.3], [-4.77, 8.76, 27.16], [-6.46, 8.21, 39.43], [-3.15, 1.17, 38.16], [-4.83, 0.58, 36.9], [-6.46, 8.19, 34.48], [-3.16, 1.16, 33.21], [-4.83, 0.57, 31.95], [-6.49, 8.19, 29.49], [-3.18, 1.16, 28.29], [-4.74, 0.63, 26.71], [-9.46, 8.79, 39.43], [-6.16, 1.76, 38.16], [-7.83, 1.17, 36.9], [-9.47, 8.78, 34.48], [-6.16, 1.74, 33.21], [-7.84, 1.16, 31.95], [-9.43, 8.76, 29.45], [-6.13, 1.73, 28.24], [-7.84, 1.15, 27.1], [-9.5, 0.59, 39.43], [-9.16, 2.34, 38.16], [-10.83, 1.76, 36.9], [-9.51, 0.57, 34.48], [-9.17, 2.33, 33.21], [-10.84, 1.74, 31.95], [-9.51, 0.56, 29.49], [-9.19, 2.32, 28.23], [-10.85, 1.67, 26.9], [-12.5, 1.17, 39.43], [-12.16, 2.93, 38.16], [-13.83, 2.34, 36.9], [-12.51, 1.16, 34.48], [-12.17, 2.92, 33.21], [-13.84, 2.33, 31.95], [-12.47, 1.13, 29.48], [-12.15, 2.87, 28.25], [-13.85, 2.29, 27.06]], "largest_force_eV_per_A": 0.077}, "run_times": ["structure search with the learned potential PET-MAD and D3 (295 atoms): 568 s on 16 vCPUs (Intel Xeon).", "r²SCAN+rVV10 potentials and edges of a bulk crystal in our DFT code (32 atoms): 19 s on 16 vCPUs (Intel Xeon).", "HSE06 band edges of a bulk crystal in our DFT code (32 atoms): 12 s on 60 vCPUs (AMD EPYC).", "r²SCAN+rVV10 relaxation of a slab in our DFT code, 3 runs (135 to 295 atoms): 183 to 1,419 s each on 16 vCPUs (AMD EPYC, Intel Xeon).", "r²SCAN+rVV10 single point of a slab in our DFT code (295 atoms): 831 s on 60 vCPUs (Intel Xeon).", "r²SCAN+rVV10 single point of a slab in our DFT code, 2 runs (135 to 160 atoms): 355 to 753 s each on 16 vCPUs (Intel Xeon)."]}